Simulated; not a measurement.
{"material": "P6/mmm TaB₂(10-11) on Fm-3m NiO(100)", "family": "metals on semiconductors and insulators", "design": {"substrate": "NiO", "film": "TaB2", "fit": 1}, "method": "One abrupt interface between two stoichiometric slabs in vacuum, at 0 K, with the film strained to the substrate. Indices are on the axes of each space group's standard setting. Each crystal was relaxed beforehand in r²SCAN+rVV10 in VASP. The learned potential PET-MAD ranked its faces and endings, and with D3 chose the arrangement, and but for magnetic metals and some other magnets set the film's thinning and inner displacements and each slab's far face, which DFT holds as they are. r²SCAN+rVV10 in our DFT code (PAW, 480 eV, dipole correction) relaxed up to 6 Å on each side of the interface, and the same atoms of each slab alone, for up to three pairs of endings. The values are those of the pair with the highest work of separation less the cost of its two cuts, which is the potential's less what the bare slabs gain in DFT. Band edges are those of the unstrained bulk crystals in HSE06, plus any spin–orbit shift from r²SCAN in VASP, lined up by the atoms' potentials in each slab's middle, and followed to the interface along any field there.", "check_against_measurements": {"summary": "The barriers were compared with published measurements on 249 pairs, whatever face was measured and with a pair's two barriers related by its measured gap, and were 0.45 eV off for electrons and 0.53 for holes (root mean square), with the largest misses on wide gaps. Their differences between two substrates under one metal beat predicting none, though for electrons only narrowly without the gaps of over 5 eV, but those between two metals on one substrate didn't: they were 0.44 eV off against 0.38, though 70% of those measured at 0.2 eV or more had the right sign. The works were compared with those of 62 pairs, mostly from liquid drops on ceramics or glass and then raised by 28% (the median by which the solid metals' calculated surface energies exceed their liquids' measured surface tensions), and were 0.76 J/m² too high on average, most of all on nitrides, SiC and diamond, and their differences were worse than predicting none (1.04 against 0.54 J/m²). The dipole is unchecked. Where two metals' barriers were calculated to differ by 0.65 eV or more, the measured difference was typically a third of that, so a ranking of metals is the calculation's, and may not hold in real contacts. The 25 electron barriers that were calculated at 0.6 eV or less, with 1.5 eV or more for holes, were 0.5 eV too low on average. About a fifth of the library was added after this comparison: most of its magnets, ordered alloys and semimetals, every crystal of over 24 atoms, and those with Pr, Nd or a noble gas. Eleven electron barriers with those metals, seven of them Cr's, were then 0.77 eV off, or 0.43 without Cr on BN, which was 2.2 eV too low. Three more were stopped unfinished.", "properties": {"electron barrier": {"bar": "missed, with an error in a change of substrate of 0.63 eV, against a bar of 0.40 and 1.31 for predicting no change", "least_change_taken_as_resolved": "0.65 eV"}, "hole barrier": {"bar": "missed, with an error in a change of substrate of 0.80 eV, against a bar of 0.40 and 1.71 for predicting no change", "least_change_taken_as_resolved": "0.8 eV"}}, "failed": {"a barrier's change between two metals on one substrate": "an error of 0.44 eV, against a bar of 0.40 and 0.38 for predicting no change", "work of separation": "an error in a change of 1.04 J/m², against a bar of 0.45 and 0.54 for predicting no change"}}, "known_limit": "Against measurements of liquid metals on crystals with a gap, this method's works of separation did worse than predicting no change. They are those of ideal, clean faces, and can be many times the measured ones, above all on diamond, SiC and nitrides. Our DFT code often warns that a k-mesh, which is shifted off Γ, lacks the crystal's symmetry. For 107 bulk crystals with that warning, the HSE06 gaps were within 0.1 eV of VASP's. Its effect on the slabs is untested.", "warnings": ["HSE06 can miss a magnet's gap by over 1 eV. It makes those of iron(III)'s and chromium(III)'s oxides too wide, and those of manganese(II)'s compounds too narrow.", "Nothing tests how far the two crystals would react in time, or whether this interface could be grown. Other faces, endings or oxygen contents can give very different values."], "substrate": {"formula": "NiO", "space_group": "Fm-3m", "lattice_lengths_A": [4.149, 4.149, 4.149], "face": "(100)", "cells_in_the_ending": 1, "outer_planes_before_relaxing": "Ni₂O₂, Ni₂O₂ at 2.1 Å", "on_the_relaxed_bare_face": "each element's outermost atom lies at a depth of 0.0 Å for O and 0.0 Å for Ni", "space_group_note": "The group is that without the spins. The cell was relaxed in a magnetic order of lower symmetry.", "hse06_gap_eV": 4.63, "r2scan_rvv10_gap_without_spin_orbit_coupling_eV": 2.4, "spin_orbit_coupling_included": false, "bare_ionisation_energy_eV": 6.06, "bare_electron_affinity_eV": 1.43}, "film": {"formula": "TaB2", "space_group": "P6/mmm", "lattice_lengths_A": [3.082, 3.082, 3.31], "face": "(10-11)", "cells_in_the_ending": 1, "outer_planes_before_relaxing": "B, Ta at 0.3 Å, B at 0.7 Å, B at 2.1 Å", "on_the_relaxed_bare_face": "each element's outermost atom lies at a depth of 0.0 Å for B and 0.4 Å for Ta", "note": "The lattice lengths are the unstrained crystal's, and the bare levels the strained film's.", "bare_work_function_eV": 4.45}, "fit": "4 cells of TaB₂(10-11) on 3 of NiO(100), with [1-210] along [01-1], in 51.6 Å² and 180 atoms; the film is strained by +3.6% and −4.9% in the plane and +0.8% along its normal", "values": {"electron_barrier_eV": 2.68, "hole_barrier_eV": 1.94, "work_of_separation_J_per_m2": 1.74, "shortest_distance_across_A": 2.12, "interface_dipole_eV": 0.33}, "standard_errors": {}, "definitions": {"electron_barrier_eV": "The substrate's conduction edge less the Fermi level.", "hole_barrier_eV": "The Fermi level less the substrate's valence edge.", "work_of_separation_J_per_m2": "The energy to part the interface into two relaxed slabs, with the film still strained.", "shortest_distance_across_A": "The shortest distance between an atom of the substrate and one of the film.", "interface_dipole_eV": "How far joining raises the film's levels against the substrate's, from where a common vacuum level puts them."}, "search": ["the learned potential PET-MAD, with D3's dispersion, relaxed 32 placings, and has a work of separation of 1.14 J/m² for this one", "NiO ends, before relaxing and in one cell of its face, in Ni₂O₂, Ni₂O₂ at 2.1 Å", "TaB₂ ends, before relaxing and in one cell of its face, in B, Ta at 0.3 Å, B at 0.7 Å, B at 2.1 Å", "the potential has no spin, and was given Mg in place of Ni"], "other_endings": [], "bonding": "shortest distance across 2.12 Å (Ta–O, the film's atom first); contacts within 1.17 times their covalent radii and 0.7 Å of both atoms' shortest: Ta–O 3.9 per nm² at 2.12 Å, B–Ni 3.9 per nm² at 2.17 Å, Ta–Ni 3.9 per nm² at 2.69 Å", "magnetism": ["bulk NiO is antiferromagnetic, with 1.6 µB on Ni, which came lowest from 3 collinear starts in VASP's r²SCAN before it was relaxed, by 170 meV for each magnetic atom; longer and non-collinear orders weren't tried, and the real crystal's may differ", "in our DFT code's spheres, which differ from VASP's, its magnetic atoms nearest the interface have 1.2 to 1.5 µB on Ni, against 1.6 µB on Ni at the bare face; inside the slab they have 1.6 µB on Ni", "NiO's cells are counted as magnetic ones, and its slab's moments needn't cancel", "with spins started as in the bulk, the joined cell has 0.0 µB, and its parts 0.0"], "moments_of_the_structures_atoms_bohr_magnetons": [1.56, 0.06, -1.56, -0.06, 1.58, -0.03, -1.58, 0.03, 1.56, -0.0, -1.57, -0.0, 1.57, -0.0, -1.57, 0.0, 1.57, 0.0, -1.57, -0.0, 1.57, 0.01, -1.57, -0.01, 1.56, 0.02, -1.56, -0.02, 1.56, 0.03, -1.56, -0.03, 1.53, -0.02, -1.53, 0.02, 1.56, 0.06, -1.56, -0.06, 1.58, -0.03, -1.58, 0.03, 1.56, -0.0, -1.57, 0.0, 1.57, -0.0, -1.57, 0.0, 1.57, -0.0, -1.57, 0.0, 1.57, 0.0, -1.57, -0.0, 1.57, -0.01, -1.57, 0.01, 1.55, 0.01, -1.55, -0.01, 1.44, -0.06, -1.44, 0.06, 1.56, 0.06, -1.56, -0.06, 1.58, -0.03, -1.58, 0.03, 1.56, -0.0, -1.56, 0.0, 1.57, -0.0, -1.57, 0.0, 1.57, -0.0, -1.57, 0.0, 1.57, -0.01, -1.57, 0.01, 1.56, -0.01, -1.56, 0.01, 1.54, -0.03, -1.54, 0.03, 1.22, -0.04, -1.22, 0.04, -0.0, 0.0, -0.0, 0.0, -0.0, -0.0, -0.0, -0.0, -0.0, 0.0, 0.0, 0.0, -0.0, -0.02, -0.0, -0.0, 0.12, 0.01, -0.0, -0.0, -0.0, -0.0, -0.0, -0.0, 0.0, 0.0, 0.0, -0.0, 0.0, 0.0, 0.0, -0.0, -0.0, -0.0, 0.01, -0.0, 0.0, -0.0, 0.0, -0.0, 0.0, 0.0, 0.0, 0.0, 0.0, -0.0, -0.0, -0.0, 0.0, 0.02, 0.0, 0.0, -0.12, -0.01, 0.0, 0.0, 0.0, 0.0, 0.0, 0.0, -0.0, -0.0, -0.0, 0.0, -0.0, -0.0, -0.0, 0.0, 0.0, 0.0, -0.01, 0.0], "structure": {"cell_A": [[0.0, 5.862, 0.0], [-8.809, 0.0, 0.0], [0.0, 0.0, 44.8]], "symbols": "Ni O Ni O Ni O Ni O Ni O Ni O Ni O Ni O Ni O Ni O Ni O Ni O Ni O Ni O Ni O Ni O Ni O Ni O Ni O Ni O Ni O Ni O Ni O Ni O Ni O Ni O Ni O Ni O Ni O Ni O Ni O Ni O Ni O Ni O Ni O Ni O Ni O Ni O Ni O Ni O Ni O Ni O Ni O Ni O Ni O Ni O Ni O Ni O Ni O Ni O Ni O Ni O Ni O Ni O B Ta B B Ta B B Ta B B Ta B B Ta B B Ta B B Ta B B Ta B B Ta B B Ta B B Ta B B Ta B B Ta B B Ta B B Ta B B Ta B B Ta B B Ta B B Ta B B Ta B B Ta B B Ta B B Ta B B Ta B", "substrate_atoms": 108, "positions_from_the_learned_potential_A": [[-5.88, 5.84, 7.22], [-4.41, 1.44, 7.21], [-5.88, 2.91, 7.22], [-4.41, 4.37, 7.21], [-4.41, 1.44, 9.32], [-5.88, 2.91, 9.34], [-4.41, 4.37, 9.32], [-5.87, 5.84, 9.34], [-5.87, 2.91, 11.42], [-4.41, 4.37, 11.44], [-5.87, 5.84, 11.42], [-4.41, 1.44, 11.44], [-4.4, 4.37, 13.53], [-5.87, 5.84, 13.53], [-4.4, 1.44, 13.53], [-5.87, 2.91, 13.53], [-5.87, 5.84, 15.61], [-4.4, 1.45, 15.61], [-5.87, 2.91, 15.61], [-4.4, 4.38, 15.61], [-4.4, 1.45, 17.68], [-5.87, 2.92, 17.68], [-4.4, 4.38, 17.68], [-5.87, 5.85, 17.68], [-5.86, 2.92, 19.8], [-4.4, 4.38, 19.77], [-5.86, 5.85, 19.8], [-4.4, 1.45, 19.77], [-4.41, 4.38, 21.92], [-5.83, 5.85, 21.91], [-4.41, 1.45, 21.92], [-5.83, 2.92, 21.91], [-5.97, 5.85, 24.22], [-4.42, 1.44, 24.39], [-5.97, 2.92, 24.22], [-4.42, 4.38, 24.4], [-2.94, 5.84, 7.22], [-1.47, 1.44, 7.21], [-2.94, 2.91, 7.22], [-1.47, 4.37, 7.21], [-1.47, 1.44, 9.32], [-2.94, 2.91, 9.34], [-1.47, 4.37, 9.32], [-2.94, 5.84, 9.34], [-2.94, 2.91, 11.42], [-1.47, 4.37, 11.44], [-2.94, 5.84, 11.42], [-1.47, 1.44, 11.44], [-1.47, 4.37, 13.53], [-2.94, 5.84, 13.53], [-1.47, 1.44, 13.53], [-2.94, 2.91, 13.53], [-2.94, 5.84, 15.61], [-1.47, 1.45, 15.61], [-2.94, 2.91, 15.61], [-1.47, 4.38, 15.61], [-1.47, 1.45, 17.68], [-2.94, 2.92, 17.68], [-1.47, 4.38, 17.68], [-2.94, 5.85, 17.68], [-2.95, 2.92, 19.8], [-1.48, 4.38, 19.77], [-2.95, 5.85, 19.8], [-1.48, 1.45, 19.77], [-1.48, 4.38, 21.88], [-2.98, 5.85, 21.93], [-1.48, 1.45, 21.88], [-2.98, 2.92, 21.93], [-2.85, 5.85, 24.18], [-1.44, 1.45, 23.88], [-2.85, 2.91, 24.18], [-1.44, 4.38, 23.88], [-0.0, 5.84, 7.22], [-7.34, 1.44, 7.21], [-0.0, 2.91, 7.22], [-7.34, 4.37, 7.21], [-7.34, 1.44, 9.32], [-0.0, 2.91, 9.34], [-7.34, 4.37, 9.32], [-0.0, 5.84, 9.34], [-0.0, 2.91, 11.42], [-7.34, 4.37, 11.44], [-0.0, 5.84, 11.42], [-7.34, 1.44, 11.44], [-7.34, 4.37, 13.53], [-8.81, 5.84, 13.53], [-7.34, 1.44, 13.53], [-8.81, 2.91, 13.53], [-8.81, 5.84, 15.61], [-7.34, 1.45, 15.61], [-8.81, 2.91, 15.61], [-7.34, 4.38, 15.61], [-7.34, 1.45, 17.68], [-8.81, 2.92, 17.68], [-7.34, 4.38, 17.68], [-8.81, 5.85, 17.68], [-8.81, 2.92, 19.79], [-7.32, 4.38, 19.77], [-8.81, 5.85, 19.79], [-7.33, 1.45, 19.77], [-7.31, 4.38, 21.88], [-8.8, 5.85, 21.81], [-7.31, 1.45, 21.88], [-8.8, 2.92, 21.81], [-8.81, 5.85, 23.9], [-7.34, 1.45, 23.87], [-8.81, 2.92, 23.9], [-7.34, 4.38, 23.87], [-2.04, 2.9, 37.59], [-0.23, 1.44, 37.19], [-2.71, 1.44, 37.16], [-3.83, 1.44, 35.54], [-1.95, 2.9, 35.19], [-4.42, 2.9, 34.85], [-1.17, 1.44, 33.46], [-3.65, 1.44, 33.11], [-1.72, 2.9, 32.76], [-2.87, 2.9, 31.36], [-0.95, 1.44, 31.03], [-3.44, 1.44, 30.65], [-0.17, 2.9, 29.32], [-2.67, 2.9, 28.91], [-0.78, 1.44, 28.65], [-1.85, 1.44, 27.05], [-8.79, 2.9, 27.05], [-2.46, 2.9, 26.58], [-6.44, 4.37, 37.59], [-4.64, 2.9, 37.19], [-7.12, 2.9, 37.16], [-8.23, 2.9, 35.54], [-6.35, 4.37, 35.19], [-0.02, 4.37, 34.85], [-5.57, 2.9, 33.46], [-8.06, 2.9, 33.11], [-6.13, 4.37, 32.76], [-7.28, 4.37, 31.36], [-5.33, 2.9, 30.99], [-7.83, 2.9, 30.68], [-4.57, 4.37, 29.21], [-7.03, 4.37, 28.96], [-5.15, 2.9, 28.48], [-6.31, 2.9, 26.94], [-4.35, 4.37, 26.72], [-7.01, 4.37, 26.56], [-2.04, 5.83, 37.59], [-0.23, 4.37, 37.19], [-2.71, 4.37, 37.16], [-3.83, 4.37, 35.54], [-1.95, 5.83, 35.19], [-4.42, 5.83, 34.85], [-1.17, 4.37, 33.46], [-3.65, 4.37, 33.11], [-1.72, 5.83, 32.76], [-2.87, 5.83, 31.36], [-0.95, 4.37, 31.03], [-3.44, 4.37, 30.65], [-0.17, 5.83, 29.32], [-2.67, 5.83, 28.91], [-0.78, 4.37, 28.65], [-1.85, 4.37, 27.05], [-8.79, 5.83, 27.05], [-2.46, 5.83, 26.58], [-6.44, 1.44, 37.59], [-4.64, 5.83, 37.19], [-7.12, 5.84, 37.16], [-8.23, 5.83, 35.54], [-6.35, 1.44, 35.19], [-0.02, 1.44, 34.85], [-5.57, 5.83, 33.46], [-8.06, 5.83, 33.11], [-6.13, 1.44, 32.76], [-7.28, 1.44, 31.36], [-5.33, 5.83, 30.99], [-7.83, 5.83, 30.68], [-4.57, 1.44, 29.21], [-7.03, 1.44, 28.96], [-5.15, 5.83, 28.48], [-6.31, 5.83, 26.94], [-4.35, 1.44, 26.72], [-7.01, 1.44, 26.56]], "relaxed_positions_A": [[-5.88, 5.84, 7.22], [-4.41, 1.44, 7.21], [-5.88, 2.91, 7.22], [-4.41, 4.37, 7.21], [-4.41, 1.44, 9.32], [-5.88, 2.91, 9.34], [-4.41, 4.37, 9.32], [-5.87, 5.84, 9.34], [-5.87, 2.91, 11.42], [-4.41, 4.37, 11.44], [-5.87, 5.84, 11.42], [-4.41, 1.44, 11.44], [-4.4, 4.37, 13.53], [-5.87, 5.84, 13.53], [-4.4, 1.44, 13.53], [-5.87, 2.91, 13.53], [-5.87, 5.84, 15.61], [-4.4, 1.45, 15.61], [-5.87, 2.91, 15.61], [-4.4, 4.38, 15.61], [-4.4, 1.45, 17.68], [-5.87, 2.92, 17.68], [-4.4, 4.38, 17.68], [-5.87, 5.85, 17.68], [-5.87, 2.92, 19.79], [-4.41, 4.39, 19.8], [-5.87, 5.85, 19.79], [-4.41, 1.45, 19.8], [-4.41, 4.4, 21.89], [-5.83, 5.86, 21.94], [-4.41, 1.47, 21.89], [-5.83, 2.93, 21.94], [-5.96, 5.86, 24.03], [-4.45, 1.45, 24.3], [-5.96, 2.93, 24.03], [-4.45, 4.38, 24.3], [-2.94, 5.84, 7.22], [-1.47, 1.44, 7.21], [-2.94, 2.91, 7.22], [-1.47, 4.37, 7.21], [-1.47, 1.44, 9.32], [-2.94, 2.91, 9.34], [-1.47, 4.37, 9.32], [-2.94, 5.84, 9.34], [-2.94, 2.91, 11.42], [-1.47, 4.37, 11.44], [-2.94, 5.84, 11.42], [-1.47, 1.44, 11.44], [-1.47, 4.37, 13.53], [-2.94, 5.84, 13.53], [-1.47, 1.44, 13.53], [-2.94, 2.91, 13.53], [-2.94, 5.84, 15.61], [-1.47, 1.45, 15.61], [-2.94, 2.91, 15.61], [-1.47, 4.38, 15.61], [-1.47, 1.45, 17.68], [-2.94, 2.92, 17.68], [-1.47, 4.38, 17.68], [-2.94, 5.85, 17.68], [-2.95, 2.92, 19.79], [-1.5, 4.39, 19.76], [-2.95, 5.85, 19.79], [-1.5, 1.46, 19.76], [-1.47, 4.39, 21.85], [-2.99, 5.86, 21.93], [-1.47, 1.46, 21.85], [-2.99, 2.93, 21.93], [-2.87, 5.85, 24.1], [-1.46, 1.46, 23.81], [-2.87, 2.92, 24.1], [-1.46, 4.4, 23.81], [-0.0, 5.84, 7.22], [-7.34, 1.44, 7.21], [-0.0, 2.91, 7.22], [-7.34, 4.37, 7.21], [-7.34, 1.44, 9.32], [-0.0, 2.91, 9.34], [-7.34, 4.37, 9.32], [-0.0, 5.84, 9.34], [-0.0, 2.91, 11.42], [-7.34, 4.37, 11.44], [-0.0, 5.84, 11.42], [-7.34, 1.44, 11.44], [-7.34, 4.37, 13.53], [-8.81, 5.84, 13.53], [-7.34, 1.44, 13.53], [-8.81, 2.91, 13.53], [-8.81, 5.84, 15.61], [-7.34, 1.45, 15.61], [-8.81, 2.91, 15.61], [-7.34, 4.38, 15.61], [-7.34, 1.45, 17.68], [-8.81, 2.92, 17.68], [-7.34, 4.38, 17.68], [-8.81, 5.85, 17.68], [-8.82, 2.92, 19.75], [-7.32, 4.39, 19.76], [-8.82, 5.85, 19.75], [-7.32, 1.46, 19.76], [-7.36, 4.39, 21.84], [-8.81, 5.86, 21.76], [-7.36, 1.46, 21.84], [-8.81, 2.93, 21.76], [-8.84, 5.86, 23.97], [-7.38, 1.47, 23.82], [-8.84, 2.92, 23.97], [-7.38, 4.4, 23.82], [-2.0, 2.9, 37.29], [-0.19, 1.44, 36.89], [-2.67, 1.44, 36.86], [-3.78, 1.44, 35.24], [-1.91, 2.9, 34.89], [-4.38, 2.9, 34.55], [-1.12, 1.44, 33.16], [-3.61, 1.44, 32.81], [-1.68, 2.9, 32.46], [-2.83, 2.9, 31.07], [-0.91, 1.44, 30.73], [-3.4, 1.44, 30.36], [-0.15, 2.9, 28.99], [-2.67, 2.9, 28.62], [-0.76, 1.44, 28.31], [-1.85, 1.44, 26.78], [-8.77, 2.9, 26.66], [-2.43, 2.9, 26.23], [-6.4, 4.37, 37.29], [-4.6, 2.9, 36.89], [-7.07, 2.91, 36.86], [-8.19, 2.9, 35.24], [-6.31, 4.37, 34.89], [0.02, 4.37, 34.55], [-5.53, 2.9, 33.16], [-8.02, 2.9, 32.81], [-6.08, 4.37, 32.46], [-7.23, 4.37, 31.07], [-5.27, 2.9, 30.71], [-7.8, 2.9, 30.38], [-4.56, 4.37, 28.92], [-7.02, 4.37, 28.67], [-5.13, 2.9, 28.21], [-6.3, 2.9, 26.62], [-4.35, 4.37, 26.42], [-6.98, 4.37, 26.24], [-2.0, 5.84, 37.29], [-0.19, 4.37, 36.89], [-2.67, 4.37, 36.86], [-3.78, 4.37, 35.24], [-1.91, 5.83, 34.89], [-4.38, 5.84, 34.55], [-1.12, 4.37, 33.16], [-3.61, 4.37, 32.81], [-1.68, 5.83, 32.46], [-2.83, 5.84, 31.07], [-0.91, 4.37, 30.73], [-3.4, 4.37, 30.36], [-0.15, 5.83, 28.99], [-2.67, 5.84, 28.62], [-0.76, 4.37, 28.31], [-1.85, 4.37, 26.78], [-8.77, 5.83, 26.66], [-2.43, 5.84, 26.23], [-6.4, 1.44, 37.29], [-4.6, 5.84, 36.89], [-7.07, 5.84, 36.86], [-8.19, 5.84, 35.24], [-6.31, 1.44, 34.89], [0.02, 1.44, 34.55], [-5.53, 5.84, 33.16], [-8.02, 5.83, 32.81], [-6.08, 1.44, 32.46], [-7.23, 1.44, 31.07], [-5.27, 5.83, 30.71], [-7.8, 5.84, 30.38], [-4.56, 1.44, 28.92], [-7.02, 1.44, 28.67], [-5.13, 5.84, 28.21], [-6.3, 5.84, 26.62], [-4.35, 1.44, 26.42], [-6.98, 1.44, 26.24]], "largest_force_eV_per_A": 0.072}, "run_times": ["structure search with the learned potential PET-MAD and D3 (180 atoms): 257 s on 16 vCPUs (AMD EPYC).", "r²SCAN+rVV10 potentials and edges of a bulk crystal in our DFT code (4 atoms): 7 s on 16 vCPUs (AMD EPYC).", "HSE06 band edges of a bulk crystal in our DFT code (4 atoms): 9 s on 16 vCPUs (AMD EPYC).", "r²SCAN+rVV10 relaxation of a slab in our DFT code, 4 runs (72 to 180 atoms): 78 to 3,652 s each on 16 vCPUs (AMD EPYC).", "r²SCAN+rVV10 single point of a slab in our DFT code (180 atoms): 447 s on 60 vCPUs (Intel Xeon).", "r²SCAN+rVV10 single point of a slab in our DFT code, 2 runs (72 to 108 atoms): 35 to 291 s each on 16 vCPUs (AMD EPYC)."]}